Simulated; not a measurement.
{"material": "Pnnm RuSb₂(110) on R-3m RbHoSe₂(10-14)", "family": "junctions of semiconductors and insulators", "design": {"substrate": "RbHoSe2", "film": "RuSb2", "fit": 1}, "method": "One abrupt interface between two stoichiometric slabs in vacuum, at 0 K, with the film strained to the substrate. Indices are on the axes of each space group's standard setting. Each crystal was relaxed beforehand in r²SCAN+rVV10 in VASP. The learned potential PET-MAD ranked its faces and endings, and with D3 chose the arrangement, and but for magnetic metals and some other magnets set the film's thinning and inner displacements and each slab's far face, which DFT holds as they are. r²SCAN+rVV10 in our DFT code (PAW, 480 eV, dipole correction) relaxed up to 6 Å on each side of the interface, and the same atoms of each slab alone, for up to three pairs of endings. The values are those of the pair with the highest work of separation less the cost of its two cuts, which is the potential's less what the bare slabs gain in DFT. Band edges are those of the unstrained bulk crystals in HSE06, plus any spin–orbit shift from r²SCAN in VASP, lined up by the atoms' potentials in each slab's middle, and followed to the interface along any field there.", "check_against_measurements": {"summary": "The valence offsets were compared with published measurements on 103 pairs, whatever face was measured, and the conduction offsets on 40, many of them derived from measured gaps. They were 0.91 and 0.93 eV off (root mean square). Half of the valence offsets were within 0.38 eV, but 19 missed by over 1 eV, and the worst by 3.9 eV. Sorted afterwards, those with a face that is said to be made neutral by a partly filled plane, or with a warning of a field, did no better than predicting no change, and those with a gap of over 6 eV were about 1.2 eV off. The work and the dipole are unchecked. About a fifth of the library was added after this comparison: most of its magnets, ordered alloys and semimetals, every crystal of over 24 atoms, and those with Pr, Nd or a noble gas.", "properties": {"valence offset": {"bar": "missed, with a mean error in a change of 0.92 eV, against a bar of 0.35 and 1.76 for predicting no change", "least_change_taken_as_resolved": "0.95 eV"}, "conduction offset": {"bar": "missed, with a mean error in a change of 0.70 eV, against a bar of 0.35 and 1.42 for predicting no change", "least_change_taken_as_resolved": "0.95 eV"}}}, "known_limit": "Where our DFT code holds a lanthanide's 4f shell in the core, it uses pslibrary's PAW files with an added f projector. That projector was set by agreement with VASP, so a repeat in VASP isn't wholly independent.", "warnings": ["The 4f electrons of Ho are held in the core, as for a trivalent atom, by pslibrary's PAW files with an added f projector that was set by agreement with VASP.", "Nothing tests how far the two crystals would react in time, or whether this interface could be grown. Other faces, endings or oxygen contents can give very different values."], "caution": "Some of these results are doubtful; see the notes after them.", "substrate": {"formula": "RbHoSe2", "space_group": "R-3m", "lattice_lengths_A": [4.176, 4.176, 23.696], "face": "(10-14)", "cells_in_the_ending": 1, "outer_planes_before_relaxing": "RbHoSe, Se at 0.4 Å", "on_the_relaxed_bare_face": "each element's outermost atom lies at a depth of 0.0 Å for Rb, 0.0 Å for Se and 0.5 Å for Ho", "hse06_gap_eV": 2.56, "r2scan_rvv10_gap_without_spin_orbit_coupling_eV": 2.26, "spin_orbit_coupling_included": true, "bare_ionisation_energy_eV": 4.82, "bare_electron_affinity_eV": 2.25}, "film": {"formula": "RuSb2", "space_group": "Pnnm", "lattice_lengths_A": [5.96, 6.696, 3.201], "face": "(110)", "cells_in_the_ending": 1, "outer_planes_before_relaxing": "Sb, Sb at 1.3 Å, Ru₂ at 2.0 Å, Sb at 2.8 Å", "on_the_relaxed_bare_face": "each element's outermost atom lies at a depth of 0.0 Å for Sb and 2.1 Å for Ru", "note": "The lattice lengths are the unstrained crystal's, and the bare levels the strained film's.", "hse06_gap_eV": 0.52, "r2scan_rvv10_gap_without_spin_orbit_coupling_eV": 0.17, "spin_orbit_coupling_included": true, "bare_ionisation_energy_eV": 5.15, "bare_electron_affinity_eV": 4.63}, "fit": "4 cells of RuSb₂(110) on 3 of RbHoSe₂(10-14), with [1-10] along [20-2-1], in 115.9 Å² and 192 atoms; the film is strained by +3.2% and −2.2% in the plane and −0.2% along its normal", "values": {"valence_offset_eV": 0.78, "conduction_offset_eV": -1.26, "work_of_separation_J_per_m2": 0.48, "shortest_distance_across_A": 2.75, "interface_dipole_eV": 1.11, "alignment": "straddling (type I), with the lower conduction edge in RuSb₂ and the higher valence edge in RuSb₂"}, "standard_errors": {}, "definitions": {"valence_offset_eV": "The film's valence edge less the substrate's.", "conduction_offset_eV": "The film's conduction edge less the substrate's.", "work_of_separation_J_per_m2": "The energy to part the interface into two relaxed slabs, with the film still strained.", "shortest_distance_across_A": "The shortest distance between an atom of the substrate and one of the film.", "interface_dipole_eV": "How far joining raises the film's levels against the substrate's, from where a common vacuum level puts them."}, "search": ["the learned potential PET-MAD, with D3's dispersion, relaxed 32 placings, and has a work of separation of 0.53 J/m² for this one", "RbHoSe₂ ends, before relaxing and in one cell of its face, in RbHoSe, Se at 0.4 Å", "RuSb₂ ends, before relaxing and in one cell of its face, in Sb, Sb at 1.3 Å, Ru₂ at 2.0 Å, Sb at 2.8 Å", "the potential has no spin, and was given Y in place of Ho"], "other_endings": [], "bonding": "shortest distance across 2.75 Å (Sb–Se, the film's atom first); contacts within 1.17 times their covalent radii and 0.7 Å of both atoms' shortest: Sb–Se 2.6 per nm² at 2.75–2.93 Å, Sb–Ho 2.6 per nm² at 3.04–3.60 Å, Sb–Rb 1.7 per nm² at 3.47 Å, Ru–Rb 0.9 per nm² at 3.79 Å", "structure": {"cell_A": [[0.0, 9.254, 0.0], [-12.529, 0.0, 0.0], [0.0, 0.0, 53.76]], "symbols": "Se Rb Ho Se Se Rb Ho Se Se Rb Ho Se Se Rb Ho Se Se Rb Ho Se Se Rb Ho Se Se Rb Ho Se Se Rb Ho Se Se Rb Ho Se Se Rb Ho Se Se Rb Ho Se Se Rb Ho Se Se Rb Ho Se Se Rb Ho Se Se Rb Ho Se Se Rb Ho Se Se Rb Ho Se Se Rb Ho Se Sb Sb Ru Ru Sb Sb Sb Sb Ru Ru Sb Sb Sb Sb Ru Ru Sb Sb Sb Sb Ru Ru Sb Sb Sb Sb Ru Ru Sb Sb Sb Sb Ru Ru Sb Sb Sb Sb Ru Ru Sb Sb Sb Sb Ru Ru Sb Sb Sb Sb Ru Ru Sb Sb Sb Sb Ru Ru Sb Sb Sb Sb Ru Ru Sb Sb Sb Sb Ru Ru Sb Sb Sb Sb Ru Ru Sb Sb Sb Sb Ru Ru Sb Sb Sb Sb Ru Ru Sb Sb Sb Sb Ru Ru Sb Sb Sb Sb Ru Ru Sb Sb Sb Sb Ru Ru Sb Sb Sb Sb Ru Ru Sb Sb Sb Sb Ru Ru Sb Sb", "substrate_atoms": 72, "positions_from_the_learned_potential_A": [[-4.17, 2.47, 6.99], [-6.26, 8.98, 6.98], [-6.27, 4.28, 7.47], [-8.35, 6.29, 7.44], [-6.27, 4.35, 10.23], [-8.35, 1.65, 10.3], [-8.35, 6.36, 10.32], [-6.27, 8.29, 10.53], [-4.18, 6.27, 13.23], [-6.26, 3.6, 13.45], [-6.26, 8.23, 13.45], [-8.35, 0.93, 13.67], [-6.26, 8.16, 16.32], [-8.35, 5.49, 16.54], [-8.35, 0.86, 16.54], [-6.26, 2.81, 16.76], [-4.17, 0.78, 19.41], [-6.28, 7.44, 19.71], [-6.26, 2.73, 19.65], [-8.36, 4.74, 19.78], [-6.33, 2.66, 22.53], [-8.35, 0.32, 24.03], [-4.18, 4.5, 22.8], [-6.11, 6.55, 22.88], [-12.53, 2.47, 6.99], [-2.08, 8.98, 6.98], [-2.09, 4.28, 7.47], [-4.18, 6.29, 7.44], [-2.09, 4.35, 10.23], [-4.18, 1.65, 10.3], [-4.18, 6.36, 10.32], [-2.09, 8.29, 10.53], [-0.0, 6.27, 13.23], [-2.09, 3.6, 13.45], [-2.09, 8.23, 13.45], [-4.18, 0.93, 13.67], [-2.09, 8.16, 16.32], [-4.18, 5.49, 16.54], [-4.18, 0.86, 16.54], [-2.09, 2.81, 16.76], [-0.01, 0.78, 19.42], [-2.09, 7.36, 19.68], [-2.09, 2.76, 19.65], [-4.19, 4.7, 19.89], [-2.09, 2.63, 22.48], [-4.15, 0.11, 22.73], [-0.01, 4.51, 22.8], [-2.1, 6.44, 22.92], [-8.35, 2.47, 6.99], [-10.44, 8.98, 6.98], [-10.44, 4.28, 7.47], [-0.0, 6.29, 7.44], [-10.44, 4.35, 10.23], [-12.53, 1.65, 10.3], [-0.0, 6.36, 10.32], [-10.44, 8.29, 10.53], [-8.35, 6.27, 13.23], [-10.44, 3.6, 13.45], [-10.44, 8.23, 13.45], [-12.53, 0.93, 13.67], [-10.44, 8.16, 16.32], [-12.53, 5.49, 16.54], [-12.53, 0.86, 16.54], [-10.44, 2.81, 16.76], [-8.35, 0.8, 19.42], [-10.42, 7.43, 19.68], [-10.45, 2.72, 19.65], [-12.53, 4.7, 19.89], [-10.38, 2.66, 22.54], [-0.03, 0.12, 22.74], [-8.36, 4.64, 22.57], [-10.61, 6.55, 22.88], [-11.5, 7.29, 46.78], [-0.54, 1.87, 45.72], [-11.5, 3.84, 44.94], [-0.53, 8.57, 45.05], [-0.53, 5.91, 44.24], [-11.49, 9.13, 42.97], [-11.5, 2.78, 42.6], [-0.54, 6.02, 41.34], [-11.5, 8.06, 40.56], [-0.53, 3.43, 40.56], [-0.54, 0.84, 39.79], [-11.5, 4.01, 38.51], [-11.5, 6.94, 38.17], [-0.54, 0.86, 36.89], [-11.5, 2.89, 36.12], [-0.53, 7.52, 36.12], [-0.54, 4.93, 35.34], [-11.5, 8.1, 34.07], [-11.5, 1.77, 33.73], [-0.54, 4.95, 32.45], [-11.5, 6.98, 31.67], [-0.53, 2.36, 31.67], [-0.54, 9.02, 30.9], [-11.52, 2.99, 29.63], [-11.54, 5.88, 29.27], [-0.56, 9.14, 28.01], [-11.54, 1.92, 27.31], [-0.51, 6.52, 27.14], [-0.54, 3.94, 26.18], [-11.32, 7.69, 25.49], [-2.1, 7.29, 46.78], [-3.67, 1.87, 45.72], [-2.1, 3.84, 44.94], [-3.67, 8.57, 45.05], [-3.67, 5.91, 44.24], [-2.1, 9.13, 42.97], [-2.1, 2.78, 42.6], [-3.67, 6.02, 41.34], [-2.1, 8.06, 40.56], [-3.67, 3.43, 40.56], [-3.67, 0.84, 39.79], [-2.1, 4.01, 38.51], [-2.1, 6.94, 38.17], [-3.67, 0.86, 36.89], [-2.1, 2.89, 36.12], [-3.67, 7.52, 36.12], [-3.67, 4.93, 35.34], [-2.1, 8.1, 34.07], [-2.1, 1.77, 33.73], [-3.67, 4.95, 32.45], [-2.1, 6.98, 31.67], [-3.67, 2.36, 31.67], [-3.67, 9.02, 30.9], [-2.1, 3.02, 29.6], [-2.1, 5.93, 29.2], [-3.64, 9.14, 28.01], [-2.1, 1.98, 27.27], [-3.68, 6.52, 27.13], [-3.66, 3.94, 26.18], [-2.1, 7.66, 25.36], [-5.23, 7.29, 46.78], [-6.8, 1.87, 45.72], [-5.24, 3.84, 44.94], [-6.8, 8.57, 45.05], [-6.8, 5.91, 44.24], [-5.23, 9.13, 42.97], [-5.23, 2.78, 42.6], [-6.8, 6.02, 41.34], [-5.23, 8.06, 40.56], [-6.8, 3.43, 40.56], [-6.8, 0.84, 39.79], [-5.23, 4.01, 38.51], [-5.23, 6.94, 38.17], [-6.8, 0.86, 36.89], [-5.23, 2.89, 36.12], [-6.8, 7.52, 36.12], [-6.8, 4.93, 35.34], [-5.23, 8.1, 34.07], [-5.23, 1.77, 33.73], [-6.8, 4.95, 32.45], [-5.23, 6.98, 31.67], [-6.8, 2.36, 31.67], [-6.8, 9.02, 30.9], [-5.21, 2.99, 29.63], [-5.18, 5.89, 29.27], [-6.81, 9.12, 28.01], [-5.19, 1.91, 27.32], [-6.79, 6.47, 27.29], [-6.75, 3.87, 26.61], [-5.4, 7.69, 25.48], [-8.36, 7.29, 46.78], [-9.93, 1.87, 45.72], [-8.37, 3.84, 44.94], [-9.93, 8.57, 45.05], [-9.93, 5.91, 44.24], [-8.36, 9.13, 42.97], [-8.37, 2.78, 42.6], [-9.93, 6.02, 41.34], [-8.37, 8.06, 40.56], [-9.93, 3.43, 40.56], [-9.93, 0.84, 39.79], [-8.37, 4.01, 38.51], [-8.37, 6.94, 38.17], [-9.93, 0.86, 36.89], [-8.37, 2.89, 36.12], [-9.93, 7.52, 36.12], [-9.93, 4.93, 35.34], [-8.37, 8.1, 34.07], [-8.37, 1.77, 33.73], [-9.93, 4.95, 32.45], [-8.37, 6.98, 31.67], [-9.93, 2.36, 31.67], [-9.93, 9.02, 30.9], [-8.36, 3.02, 29.67], [-8.36, 5.91, 29.32], [-9.91, 9.13, 28.0], [-8.36, 1.96, 27.36], [-9.94, 6.47, 27.29], [-9.98, 3.87, 26.61], [-8.36, 6.03, 25.26]], "relaxed_positions_A": [[-4.17, 2.47, 6.99], [-6.26, 8.98, 6.98], [-6.27, 4.28, 7.47], [-8.35, 6.29, 7.44], [-6.27, 4.35, 10.23], [-8.35, 1.65, 10.3], [-8.35, 6.36, 10.32], [-6.27, 8.29, 10.53], [-4.18, 6.27, 13.23], [-6.26, 3.6, 13.45], [-6.26, 8.23, 13.45], [-8.35, 0.93, 13.67], [-6.26, 8.16, 16.32], [-8.35, 5.49, 16.54], [-8.35, 0.86, 16.54], [-6.26, 2.81, 16.76], [-4.17, 0.8, 19.4], [-6.28, 7.43, 19.66], [-6.27, 2.72, 19.62], [-8.35, 4.73, 19.78], [-6.32, 2.68, 22.49], [-8.36, 0.34, 23.93], [-4.18, 4.5, 22.69], [-6.11, 6.54, 22.87], [-12.53, 2.47, 6.99], [-2.08, 8.98, 6.98], [-2.09, 4.28, 7.47], [-4.18, 6.29, 7.44], [-2.09, 4.35, 10.23], [-4.18, 1.65, 10.3], [-4.18, 6.36, 10.32], [-2.09, 8.29, 10.53], [0.0, 6.27, 13.23], [-2.09, 3.6, 13.45], [-2.09, 8.23, 13.45], [-4.18, 0.93, 13.67], [-2.09, 8.16, 16.32], [-4.18, 5.49, 16.54], [-4.18, 0.86, 16.54], [-2.09, 2.81, 16.76], [-0.01, 0.8, 19.4], [-2.09, 7.38, 19.64], [-2.09, 2.75, 19.61], [-4.19, 4.69, 19.87], [-2.09, 2.65, 22.44], [-4.14, 0.14, 22.74], [-0.01, 4.51, 22.69], [-2.09, 6.44, 22.9], [-8.35, 2.47, 6.99], [-10.44, 8.98, 6.98], [-10.44, 4.28, 7.47], [-0.0, 6.29, 7.44], [-10.44, 4.35, 10.23], [-12.53, 1.65, 10.3], [-0.0, 6.36, 10.32], [-10.44, 8.29, 10.53], [-8.35, 6.27, 13.23], [-10.44, 3.6, 13.45], [-10.44, 8.23, 13.45], [-12.53, 0.93, 13.67], [-10.44, 8.16, 16.32], [-12.53, 5.49, 16.54], [-12.53, 0.86, 16.54], [-10.44, 2.81, 16.76], [-8.35, 0.81, 19.41], [-10.42, 7.43, 19.66], [-10.44, 2.71, 19.62], [-12.52, 4.69, 19.87], [-10.39, 2.68, 22.49], [-0.04, 0.14, 22.74], [-8.36, 4.62, 22.53], [-10.6, 6.54, 22.86], [-11.49, 7.27, 46.77], [-0.53, 1.85, 45.7], [-11.5, 3.82, 44.92], [-0.53, 8.55, 45.04], [-0.53, 5.89, 44.22], [-11.49, 9.11, 42.96], [-11.49, 2.76, 42.58], [-0.53, 6.0, 41.32], [-11.49, 8.03, 40.54], [-0.53, 3.41, 40.54], [-0.53, 0.82, 39.77], [-11.49, 3.99, 38.49], [-11.49, 6.92, 38.15], [-0.53, 0.84, 36.88], [-11.49, 2.87, 36.1], [-0.53, 7.5, 36.1], [-0.53, 4.91, 35.33], [-11.49, 8.08, 34.05], [-11.49, 1.75, 33.71], [-0.53, 4.93, 32.43], [-11.49, 6.96, 31.66], [-0.53, 2.33, 31.66], [-0.53, 9.0, 30.88], [-11.51, 2.95, 29.62], [-11.53, 5.86, 29.25], [-0.54, 9.13, 27.98], [-11.52, 1.9, 27.3], [-0.52, 6.47, 27.13], [-0.52, 3.89, 26.2], [-11.32, 7.66, 25.48], [-2.09, 7.27, 46.77], [-3.66, 1.85, 45.7], [-2.1, 3.82, 44.92], [-3.66, 8.55, 45.04], [-3.66, 5.89, 44.22], [-2.09, 9.11, 42.96], [-2.1, 2.76, 42.58], [-3.66, 6.0, 41.32], [-2.1, 8.03, 40.54], [-3.66, 3.41, 40.54], [-3.66, 0.82, 39.77], [-2.1, 3.99, 38.49], [-2.1, 6.92, 38.15], [-3.66, 0.84, 36.88], [-2.1, 2.87, 36.1], [-3.66, 7.5, 36.1], [-3.66, 4.91, 35.33], [-2.1, 8.08, 34.05], [-2.1, 1.75, 33.71], [-3.66, 4.93, 32.43], [-2.1, 6.96, 31.66], [-3.66, 2.33, 31.66], [-3.66, 9.0, 30.88], [-2.1, 2.99, 29.59], [-2.1, 5.9, 29.19], [-3.65, 9.13, 27.98], [-2.1, 1.95, 27.27], [-3.68, 6.47, 27.13], [-3.67, 3.89, 26.2], [-2.1, 7.63, 25.37], [-5.23, 7.27, 46.77], [-6.8, 1.85, 45.7], [-5.23, 3.82, 44.92], [-6.79, 8.55, 45.04], [-6.79, 5.89, 44.22], [-5.23, 9.11, 42.96], [-5.23, 2.76, 42.58], [-6.8, 6.0, 41.32], [-5.23, 8.03, 40.54], [-6.79, 3.41, 40.54], [-6.8, 0.82, 39.77], [-5.23, 3.99, 38.49], [-5.23, 6.92, 38.15], [-6.8, 0.84, 36.88], [-5.23, 2.87, 36.1], [-6.79, 7.5, 36.1], [-6.8, 4.91, 35.33], [-5.23, 8.08, 34.05], [-5.23, 1.75, 33.71], [-6.8, 4.93, 32.43], [-5.23, 6.96, 31.66], [-6.79, 2.33, 31.66], [-6.8, 9.0, 30.88], [-5.21, 2.95, 29.62], [-5.19, 5.86, 29.25], [-6.82, 9.11, 27.98], [-5.2, 1.89, 27.3], [-6.78, 6.43, 27.27], [-6.76, 3.86, 26.57], [-5.4, 7.66, 25.48], [-8.36, 7.27, 46.77], [-9.93, 1.85, 45.7], [-8.36, 3.82, 44.92], [-9.93, 8.55, 45.04], [-9.93, 5.89, 44.22], [-8.36, 9.11, 42.96], [-8.36, 2.76, 42.58], [-9.93, 6.0, 41.32], [-8.36, 8.03, 40.54], [-9.93, 3.41, 40.54], [-9.93, 0.82, 39.77], [-8.36, 3.99, 38.49], [-8.36, 6.92, 38.15], [-9.93, 0.84, 36.88], [-8.36, 2.87, 36.1], [-9.93, 7.5, 36.1], [-9.93, 4.91, 35.33], [-8.36, 8.08, 34.05], [-8.36, 1.75, 33.71], [-9.93, 4.93, 32.43], [-8.36, 6.96, 31.66], [-9.93, 2.33, 31.66], [-9.93, 9.0, 30.88], [-8.36, 3.02, 29.67], [-8.36, 5.91, 29.29], [-9.9, 9.11, 27.98], [-8.36, 1.94, 27.37], [-9.94, 6.43, 27.27], [-9.96, 3.86, 26.57], [-8.36, 6.03, 25.23]], "largest_force_eV_per_A": 0.031}, "notes_on_the_results": {"warnings": ["Alone, the slab of RuSb₂ has states deep in its gap, as a face that isn't fully reconstructed does. Its bare levels, the dipole and the work may therefore be far from a real surface's, and so may the line-up where the crystals hardly bond.", "The joined cell has next to no gap in r²SCAN, so the offsets depend on how the states there are filled.", "The joined cell has rearranged, moving an atom of Rb in RbHoSe₂ by 1.3 Å, and another search could end elsewhere."]}, "run_times": ["structure search with the learned potential PET-MAD and D3 (192 atoms): 319 s on 16 vCPUs (AMD EPYC).", "r²SCAN+rVV10 potentials and edges of a bulk crystal in our DFT code, 2 runs (4 to 6 atoms): 5 to 6 s each on 16 vCPUs (AMD EPYC).", "HSE06 band edges of a bulk crystal in our DFT code (4 atoms): 20 s on 16 vCPUs (AMD EPYC).", "HSE06 band edges of a bulk crystal in our DFT code (6 atoms): 38 s on 16 vCPUs (Intel Xeon).", "r²SCAN+rVV10 relaxation of a slab in our DFT code, 3 runs (72 to 192 atoms): 127 to 2,340 s each on 16 vCPUs (AMD EPYC, Intel Xeon).", "r²SCAN+rVV10 single point of a slab in our DFT code, 3 runs (72 to 192 atoms): 49 to 408 s each on 16 vCPUs (AMD EPYC, Intel Xeon)."]}